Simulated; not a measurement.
{"series": "Pairs of Si on a site of Y with a defect on a site of Y in bixbyite Y2O3, at the charge +2", "what_changes": "the partner", "about": "These values are gathered from the members' own records, and the series may have further members that aren't given here. A pair of members is compared in the methods that have both. The methods disagree on it if two put it in opposite orders, each by more than any stated margin, and it's otherwise too close to tell if one is within that margin. Signs are counted likewise. A percentage is null where the mean size is within the margin. Agreement between methods doesn't show that they're right.", "quantities": [{"quantity": "the relaxation volume with the Fermi level tied to the conduction band's edge, in Å³", "methods_and_checks": ["Plane-wave PAW DFT, from supercells' stresses, with each method on its own lattice. Against measurements, and as a share of their mean size, HSE06 missed the volumes of 12 dopants in Si, Ge, GaAs and diamond by 20% on average, the pressure shifts of 16 levels in Si, Ge, GaAs and InP by 19%, and the traceless dipoles of 6 defects in Si and diamond by 26%, with every clear sign right. Most of those levels' shifts are largely the band's own. No other host was checked, and so no oxide or nitride."], "members": [{"member": "Ge on a site of Y", "HSE06": -13.1, "DD-r²SCAN": -14.3, "r²SCAN": -14.4}, {"member": "Hf on a site of Y", "note": "In the search this pair lay above its separated parts at every Fermi level, so it isn't bound, and would last only while they can't move.", "HSE06": -9.7, "DD-r²SCAN": -10.5, "r²SCAN": -11.0}, {"member": "Si on a site of Y", "HSE06": -15.9, "DD-r²SCAN": -17.0, "r²SCAN": -17.3}, {"member": "Zr on a site of Y", "note": "In the search this pair lay above its separated parts at every Fermi level, so it isn't bound, and would last only while they can't move.", "HSE06": -9.1, "DD-r²SCAN": -9.7, "r²SCAN": -10.0}], "agreement": {"margin": 0.7, "all methods": {"on_each_member's_sign": {"agree": 4, "disagree": 0}, "on_each_pair's_order": {"agree": 5, "disagree": 0, "too_close_to_tell": 1}}, "DD-r²SCAN against HSE06": {"on_each_member's_sign": {"agree": 4, "disagree": 0}, "on_each_pair's_order": {"agree": 5, "disagree": 0, "too_close_to_tell": 1}, "mean_difference": -0.925, "mean_absolute_difference_as_percent_of_the_mean_size": 7.7, "mean_absolute_difference_in_changes_between_members_as_percent_of_their_mean_size": 8.8}, "r²SCAN against HSE06": {"on_each_member's_sign": {"agree": 4, "disagree": 0}, "on_each_pair's_order": {"agree": 5, "disagree": 0, "too_close_to_tell": 1}, "mean_difference": -1.23, "mean_absolute_difference_as_percent_of_the_mean_size": 10.3, "mean_absolute_difference_in_changes_between_members_as_percent_of_their_mean_size": 6.3}}}]}